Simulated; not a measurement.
{"material": "F-43m GaSb(110) on C2/m AlNbO₄(110)", "family": "junctions of semiconductors and insulators", "design": {"substrate": "AlNbO4", "film": "GaSb", "fit": 1}, "method": "One abrupt interface between two stoichiometric slabs in vacuum, at 0 K, with the film strained to the substrate. Indices are on the axes of each space group's standard setting. Each crystal was relaxed beforehand in r²SCAN+rVV10 in VASP. The learned potential PET-MAD ranked its faces and endings, and with D3 chose the arrangement, and but for magnetic metals and some other magnets set the film's thinning and inner displacements and each slab's far face, which DFT holds as they are. r²SCAN+rVV10 in our DFT code (PAW, 480 eV, dipole correction) relaxed up to 6 Å on each side of the interface, and the same atoms of each slab alone, for up to three pairs of endings. The values are those of the pair with the highest work of separation less the cost of its two cuts, which is the potential's less what the bare slabs gain in DFT. Band edges are those of the unstrained bulk crystals in HSE06, plus any spin–orbit shift from r²SCAN in VASP, lined up by the atoms' potentials in each slab's middle, and followed to the interface along any field there.", "check_against_measurements": {"summary": "The valence offsets were compared with published measurements on 103 pairs, whatever face was measured, and the conduction offsets on 40, many of them derived from measured gaps. They were 0.91 and 0.93 eV off (root mean square). Half of the valence offsets were within 0.38 eV, but 19 missed by over 1 eV, and the worst by 3.9 eV. Sorted afterwards, those with a face that is said to be made neutral by a partly filled plane, or with a warning of a field, did no better than predicting no change, and those with a gap of over 6 eV were about 1.2 eV off. The work and the dipole are unchecked. About a fifth of the library was added after this comparison: most of its magnets, ordered alloys and semimetals, every crystal of over 24 atoms, and those with Pr, Nd or a noble gas.", "properties": {"valence offset": {"bar": "missed, with a mean error in a change of 0.92 eV, against a bar of 0.35 and 1.76 for predicting no change", "least_change_taken_as_resolved": "0.95 eV"}, "conduction offset": {"bar": "missed, with a mean error in a change of 0.70 eV, against a bar of 0.35 and 1.42 for predicting no change", "least_change_taken_as_resolved": "0.95 eV"}}}, "known_limit": "Our DFT code often warns that a k-mesh, which is shifted off Γ, lacks the crystal's symmetry. For 107 bulk crystals with that warning, the HSE06 gaps were within 0.1 eV of VASP's. Its effect on the slabs is untested.", "warnings": ["Nothing tests how far the two crystals would react in time, or whether this interface could be grown. Other faces, endings or oxygen contents can give very different values."], "substrate": {"formula": "AlNbO4", "space_group": "C2/m", "lattice_lengths_A": [12.107, 3.755, 6.469], "face": "(110)", "cells_in_the_ending": 1, "outer_planes_before_relaxing": "O, AlO at 0.4 Å, NbO₂ at 0.9 Å, NbO₂ at 1.6 Å", "on_the_relaxed_bare_face": "each element's outermost atom lies at a depth of 0.0 Å for O, 0.6 Å for Al and 0.9 Å for Nb", "hse06_gap_eV": 5.12, "r2scan_rvv10_gap_without_spin_orbit_coupling_eV": 4.04, "spin_orbit_coupling_included": true, "bare_ionisation_energy_eV": 8.38, "bare_electron_affinity_eV": 3.27}, "film": {"formula": "GaSb", "space_group": "F-43m", "lattice_lengths_A": [6.11, 6.11, 6.11], "face": "(110)", "cells_in_the_ending": 1, "outer_planes_before_relaxing": "GaSb, GaSb at 2.2 Å", "on_the_relaxed_bare_face": "each element's outermost atom lies at a depth of 0.0 Å for Sb and 0.8 Å for Ga", "note": "The lattice lengths are the unstrained crystal's, and the bare levels the strained film's.", "hse06_gap_eV": 0.61, "r2scan_rvv10_gap_without_spin_orbit_coupling_eV": 0.49, "spin_orbit_coupling_included": true, "bare_ionisation_energy_eV": 4.55, "bare_electron_affinity_eV": 3.94}, "fit": "3 cells of GaSb(110) on 2 of AlNbO₄(110), with [1-1-2] along [1-12], in 78.4 Å² and 210 atoms; the film is strained by +2.1% and −2.9% in the plane and +0.0% along its normal", "values": {"valence_offset_eV": 4.04, "conduction_offset_eV": -0.46, "work_of_separation_J_per_m2": 0.53, "shortest_distance_across_A": 2.01, "interface_dipole_eV": 0.21, "alignment": "straddling (type I), with the lower conduction edge in GaSb and the higher valence edge in GaSb"}, "standard_errors": {}, "definitions": {"valence_offset_eV": "The film's valence edge less the substrate's.", "conduction_offset_eV": "The film's conduction edge less the substrate's.", "work_of_separation_J_per_m2": "The energy to part the interface into two relaxed slabs, with the film still strained.", "shortest_distance_across_A": "The shortest distance between an atom of the substrate and one of the film.", "interface_dipole_eV": "How far joining raises the film's levels against the substrate's, from where a common vacuum level puts them."}, "search": ["the learned potential PET-MAD, with D3's dispersion, relaxed 32 placings, and has a work of separation of 0.54 J/m² for this one", "AlNbO₄ ends, before relaxing and in one cell of its face, in O, AlO at 0.4 Å, NbO₂ at 0.9 Å, NbO₂ at 1.6 Å", "GaSb ends, before relaxing and in one cell of its face, in GaSb, GaSb at 2.2 Å"], "other_endings": [], "bonding": "shortest distance across 2.01 Å (Ga–O, the film's atom first); contacts within 1.17 times their covalent radii and 0.7 Å of both atoms' shortest: Ga–O 2.6 per nm² at 2.01–2.06 Å, Sb–Nb 2.6 per nm² at 2.95–3.00 Å", "structure": {"cell_A": [[-4.446, 6.187, 0.0], [-8.23, -6.187, 0.0], [0.0, 0.0, 57.6]], "symbols": "O O Al O Nb O O Nb O Al O O O O Al O Nb O O Nb O Al O O O O Al O Nb O O Nb O Al O O O O Al O Nb O O Nb O Al O O O O Al O Nb O O Nb O Al O O O O Al O Nb O O Nb O Al O O O O Al O Nb O O Nb O Al O O O O Al O Nb O O Nb O Al O O O O Al O Nb O O Nb O Al O O O O Al O Nb O O Nb O Al O O O O Al O Nb O O Nb O Al O O O O Al O Nb O O Nb O Al O O Ga Sb Ga Sb Ga Sb Ga Sb Ga Sb Ga Sb Ga Sb Ga Sb Ga Sb Ga Sb Ga Sb Ga Sb Ga Sb Ga Sb Ga Sb Ga Sb Ga Sb Ga Sb Ga Sb Ga Sb Ga Sb Ga Sb Ga Sb Ga Sb Ga Sb Ga Sb Ga Sb Ga Sb Ga Sb Ga Sb Ga Sb Ga Sb Ga Sb", "substrate_atoms": 144, "positions_from_the_learned_potential_A": [[-4.24, -0.03, 6.79], [-2.5, 2.09, 7.15], [-2.54, 0.16, 7.44], [-8.68, -1.7, 7.26], [-8.95, -3.45, 7.71], [-0.73, 0.46, 7.55], [-5.29, 2.18, 8.16], [-11.69, -0.09, 8.25], [-3.64, 4.31, 8.5], [-3.58, 2.52, 8.74], [-3.34, 0.59, 9.03], [-9.76, -3.37, 9.36], [-5.49, 0.34, 10.3], [-3.71, 2.53, 10.64], [-3.63, 0.57, 10.89], [-9.79, -1.23, 11.15], [-9.93, -3.01, 11.28], [-1.87, 0.88, 11.42], [-8.25, -3.59, 11.8], [-8.41, -5.88, 11.97], [-4.76, 4.71, 12.1], [-4.61, 2.89, 12.32], [-4.5, 0.94, 12.54], [-2.76, 3.11, 12.87], [-8.46, -5.49, 13.89], [-4.83, 2.86, 14.23], [-4.72, 0.91, 14.45], [-10.91, -0.9, 14.67], [-2.82, 3.5, 14.79], [-2.98, 1.21, 14.96], [-9.36, -3.25, 15.37], [-1.29, 0.64, 15.54], [-7.76, -1.14, 15.67], [-7.62, -2.96, 15.89], [-5.61, 1.28, 16.11], [-3.88, 3.45, 16.44], [-1.35, 1.03, 17.46], [-7.84, -2.98, 17.8], [-5.84, 1.25, 18.02], [-12.03, -0.56, 18.24], [-3.93, 3.84, 18.36], [-4.09, 1.55, 18.53], [-10.47, -2.91, 18.94], [-2.4, 0.98, 19.11], [-8.88, -0.8, 19.24], [-8.73, -2.61, 19.46], [-8.62, -4.56, 19.68], [-4.99, 3.79, 20.01], [-2.46, 1.37, 21.03], [-8.95, -2.64, 21.37], [-8.84, -4.59, 21.59], [-6.8, -0.22, 21.81], [-5.04, 4.18, 21.93], [-5.22, 1.9, 22.1], [-3.35, 3.62, 22.48], [-3.54, 1.32, 22.64], [-9.99, -0.48, 22.79], [-9.83, -2.29, 22.99], [-1.5, 1.96, 23.26], [-7.97, -2.07, 23.64], [-3.65, 1.8, 24.53], [-10.08, -2.31, 24.91], [-1.76, 1.94, 25.14], [-1.7, 0.15, 25.46], [-8.12, -1.66, 25.57], [-8.25, -3.95, 25.77], [-4.62, 4.04, 26.35], [-4.68, 1.67, 26.18], [-11.17, -0.16, 26.3], [-10.99, -1.96, 26.44], [-2.84, 2.4, 26.75], [-9.2, -1.67, 27.24], [-10.57, -0.03, 6.79], [-8.84, 2.09, 7.15], [-8.88, 0.16, 7.44], [-2.34, -1.7, 7.26], [-7.06, 2.74, 7.71], [-7.07, 0.46, 7.55], [-7.18, -4.01, 8.16], [-5.35, -0.09, 8.25], [-5.53, -1.88, 8.5], [-5.48, -3.66, 8.74], [-9.68, 0.59, 9.03], [-7.87, 2.82, 9.36], [-11.82, 0.34, 10.3], [-5.6, -3.66, 10.64], [-9.97, 0.57, 10.89], [-3.45, -1.23, 11.15], [-8.04, 3.18, 11.28], [-8.21, 0.88, 11.42], [-6.36, 2.6, 11.8], [-6.52, 0.3, 11.97], [-6.65, -1.48, 12.1], [-6.5, -3.3, 12.32], [-10.84, 0.94, 12.54], [-4.66, -3.07, 12.87], [-6.57, 0.69, 13.89], [-6.73, -3.32, 14.23], [-11.06, 0.91, 14.45], [-4.58, -0.9, 14.67], [-4.71, -2.68, 14.79], [-9.32, 1.21, 14.96], [-7.47, 2.94, 15.37], [-7.63, 0.64, 15.54], [-5.87, 5.05, 15.67], [-5.73, 3.23, 15.89], [-7.51, -4.9, 16.11], [-5.77, -2.73, 16.44], [-7.68, 1.03, 17.46], [-5.95, 3.2, 17.8], [-7.73, -4.93, 18.02], [-5.69, -0.56, 18.24], [-5.82, -2.34, 18.36], [-10.43, 1.55, 18.53], [-4.14, -2.91, 18.94], [-8.74, 0.98, 19.11], [-2.54, -0.8, 19.24], [-6.84, 3.57, 19.46], [-6.73, 1.62, 19.68], [-6.88, -2.39, 20.01], [-8.8, 1.37, 21.03], [-7.06, 3.54, 21.37], [-6.95, 1.59, 21.59], [-0.46, -0.22, 21.81], [-6.94, -2.0, 21.93], [-7.11, -4.3, 22.08], [-5.25, -2.57, 22.49], [-9.88, 1.3, 22.63], [-3.66, -0.46, 22.79], [-3.5, -2.27, 22.98], [-7.86, 1.95, 23.24], [-6.06, 4.18, 23.66], [-10.03, 1.7, 24.54], [-3.76, -2.3, 24.83], [-8.09, 1.92, 25.1], [-7.97, 0.12, 25.4], [-6.28, 4.55, 25.61], [-6.37, 2.29, 25.66], [-6.48, -2.21, 26.33], [-6.5, -4.54, 26.24], [-4.85, -0.13, 26.07], [-4.68, -1.96, 26.33], [-9.07, 2.38, 26.64], [-3.11, -1.65, 27.22], [-3.76, -0.34, 50.01], [-1.66, 0.97, 50.81], [-1.76, 2.26, 48.47], [-3.89, 3.84, 48.34], [-3.98, 5.4, 46.2], [-1.67, 0.79, 46.24], [-1.76, 2.29, 44.06], [-7.9, -2.33, 44.06], [-3.98, 5.38, 41.89], [-1.67, 0.76, 41.9], [-1.76, 2.29, 39.73], [-7.9, -2.33, 39.73], [-3.98, 5.38, 37.57], [-1.67, 0.76, 37.57], [-1.76, 2.29, 35.41], [-7.9, -2.33, 35.41], [-3.97, 5.37, 33.25], [-1.65, 0.75, 33.29], [-1.67, 2.22, 31.1], [-7.97, -2.21, 31.02], [-4.13, 5.72, 29.73], [-1.54, 1.02, 28.8], [-7.99, -0.34, 50.01], [-5.88, 0.97, 50.81], [-5.98, 2.26, 48.47], [-3.67, -2.35, 48.34], [-3.76, -0.79, 46.2], [-5.89, 0.79, 46.24], [-5.98, 2.29, 44.06], [-3.89, 3.86, 44.06], [-3.76, -0.8, 41.89], [-5.9, 0.76, 41.9], [-5.98, 2.29, 39.73], [-3.89, 3.86, 39.73], [-3.76, -0.8, 37.57], [-5.9, 0.76, 37.57], [-5.98, 2.29, 35.41], [-3.89, 3.86, 35.41], [-3.73, -0.84, 33.21], [-5.89, 0.72, 33.28], [-6.02, 2.08, 31.01], [-3.91, 3.64, 31.23], [-3.48, -0.7, 28.92], [-5.85, 0.68, 28.78], [-12.21, -0.34, 50.01], [-10.11, 0.97, 50.81], [-5.76, -3.93, 48.47], [-7.9, -2.35, 48.34], [-7.99, -0.79, 46.2], [-10.12, 0.79, 46.24], [-5.76, -3.9, 44.06], [-3.67, -2.33, 44.06], [-7.99, -0.8, 41.89], [-10.12, 0.76, 41.9], [-5.76, -3.9, 39.73], [-3.67, -2.33, 39.73], [-7.99, -0.8, 37.57], [-10.12, 0.76, 37.57], [-5.76, -3.9, 35.41], [-3.67, -2.33, 35.41], [-8.02, -0.78, 33.23], [-10.14, 0.82, 33.24], [-5.79, -3.7, 31.14], [-3.57, -2.35, 31.03], [-8.33, -0.68, 28.77], [-10.33, 0.98, 29.04]], "relaxed_positions_A": [[-4.24, -0.03, 6.79], [-2.5, 2.09, 7.15], [-2.54, 0.16, 7.44], [-8.68, -1.7, 7.26], [-8.95, -3.45, 7.71], [-0.73, 0.46, 7.55], [-5.29, 2.18, 8.16], [-11.69, -0.09, 8.25], [-3.64, 4.31, 8.5], [-3.58, 2.52, 8.74], [-3.34, 0.59, 9.03], [-9.76, -3.37, 9.36], [-5.49, 0.34, 10.3], [-3.71, 2.53, 10.64], [-3.63, 0.57, 10.89], [-9.79, -1.23, 11.15], [-9.93, -3.01, 11.28], [-1.87, 0.88, 11.42], [-8.25, -3.59, 11.8], [-8.41, -5.88, 11.97], [-4.76, 4.71, 12.1], [-4.61, 2.89, 12.32], [-4.5, 0.94, 12.54], [-2.76, 3.11, 12.87], [-8.46, -5.49, 13.89], [-4.83, 2.86, 14.23], [-4.72, 0.91, 14.45], [-10.91, -0.9, 14.67], [-2.82, 3.5, 14.79], [-2.98, 1.21, 14.96], [-9.36, -3.25, 15.37], [-1.29, 0.64, 15.54], [-7.76, -1.14, 15.67], [-7.62, -2.96, 15.89], [-5.61, 1.28, 16.11], [-3.88, 3.45, 16.44], [-1.35, 1.03, 17.46], [-7.84, -2.98, 17.8], [-5.84, 1.25, 18.02], [-12.03, -0.56, 18.24], [-3.93, 3.84, 18.36], [-4.09, 1.55, 18.53], [-10.47, -2.91, 18.94], [-2.4, 0.98, 19.11], [-8.88, -0.8, 19.24], [-8.73, -2.61, 19.46], [-8.62, -4.56, 19.68], [-4.99, 3.79, 20.01], [-2.46, 1.37, 21.03], [-8.95, -2.64, 21.37], [-8.84, -4.59, 21.59], [-6.8, -0.22, 21.81], [-5.04, 4.18, 21.93], [-5.22, 1.9, 22.09], [-3.35, 3.62, 22.47], [-3.54, 1.33, 22.65], [-9.99, -0.47, 22.78], [-9.82, -2.28, 23.0], [-1.5, 1.96, 23.26], [-7.97, -2.06, 23.63], [-3.62, 1.77, 24.53], [-10.09, -2.29, 24.9], [-1.75, 1.93, 25.14], [-1.68, 0.14, 25.44], [-8.13, -1.68, 25.59], [-8.24, -3.92, 25.74], [-4.62, 4.02, 26.36], [-4.67, 1.68, 26.21], [-11.19, -0.14, 26.3], [-10.99, -1.95, 26.45], [-2.83, 2.39, 26.73], [-9.21, -1.66, 27.23], [-10.57, -0.03, 6.79], [-8.84, 2.09, 7.15], [-8.88, 0.16, 7.44], [-2.34, -1.7, 7.26], [-7.06, 2.74, 7.71], [-7.07, 0.46, 7.55], [-7.18, -4.01, 8.16], [-5.35, -0.09, 8.25], [-5.53, -1.88, 8.5], [-5.48, -3.66, 8.74], [-9.68, 0.59, 9.03], [-7.87, 2.82, 9.36], [-11.82, 0.34, 10.3], [-5.6, -3.66, 10.64], [-9.97, 0.57, 10.89], [-3.45, -1.23, 11.15], [-8.04, 3.18, 11.28], [-8.21, 0.88, 11.42], [-6.36, 2.6, 11.8], [-6.52, 0.3, 11.97], [-6.65, -1.48, 12.1], [-6.5, -3.3, 12.32], [-10.84, 0.94, 12.54], [-4.66, -3.07, 12.87], [-6.57, 0.69, 13.89], [-6.73, -3.32, 14.23], [-11.06, 0.91, 14.45], [-4.58, -0.9, 14.67], [-4.71, -2.68, 14.79], [-9.32, 1.21, 14.96], [-7.47, 2.94, 15.37], [-7.63, 0.64, 15.54], [-5.87, 5.05, 15.67], [-5.73, 3.23, 15.89], [-7.51, -4.9, 16.11], [-5.77, -2.73, 16.44], [-7.68, 1.03, 17.46], [-5.95, 3.2, 17.8], [-7.73, -4.93, 18.02], [-5.69, -0.56, 18.24], [-5.82, -2.34, 18.36], [-10.43, 1.55, 18.53], [-4.14, -2.91, 18.94], [-8.74, 0.98, 19.11], [-2.54, -0.8, 19.24], [-6.84, 3.57, 19.46], [-6.73, 1.62, 19.68], [-6.88, -2.39, 20.01], [-8.8, 1.37, 21.03], [-7.06, 3.54, 21.37], [-6.95, 1.59, 21.59], [-0.46, -0.22, 21.81], [-6.94, -2.0, 21.93], [-7.1, -4.3, 22.07], [-5.24, -2.57, 22.48], [-9.88, 1.31, 22.65], [-3.66, -0.46, 22.78], [-3.48, -2.26, 22.99], [-7.85, 1.95, 23.24], [-6.06, 4.17, 23.64], [-10.01, 1.68, 24.56], [-3.76, -2.28, 24.82], [-8.09, 1.91, 25.11], [-7.96, 0.11, 25.4], [-6.29, 4.54, 25.62], [-6.36, 2.29, 25.66], [-6.47, -2.22, 26.36], [-6.5, -4.53, 26.27], [-4.86, -0.11, 26.06], [-4.68, -1.96, 26.33], [-9.05, 2.38, 26.65], [-3.09, -1.64, 27.2], [-3.71, -0.38, 50.0], [-1.61, 0.93, 50.8], [-1.7, 2.22, 48.46], [-3.84, 3.8, 48.33], [-3.93, 5.36, 46.19], [-1.62, 0.75, 46.23], [-1.7, 2.25, 44.05], [-7.84, -2.37, 44.05], [-3.93, 5.35, 41.89], [-1.62, 0.73, 41.89], [-1.7, 2.25, 39.73], [-7.84, -2.37, 39.73], [-3.93, 5.35, 37.56], [-1.62, 0.73, 37.56], [-1.7, 2.25, 35.4], [-7.84, -2.37, 35.4], [-3.92, 5.32, 33.24], [-1.59, 0.71, 33.29], [-1.58, 2.18, 31.13], [-7.91, -2.23, 31.01], [-4.05, 5.65, 29.73], [-1.45, 0.96, 28.82], [-7.94, -0.38, 50.0], [-5.83, 0.93, 50.8], [-5.93, 2.22, 48.46], [-3.62, -2.38, 48.33], [-3.71, -0.83, 46.19], [-5.84, 0.75, 46.23], [-5.93, 2.25, 44.05], [-3.84, 3.82, 44.05], [-3.71, -0.84, 41.89], [-5.84, 0.73, 41.89], [-5.93, 2.25, 39.73], [-3.84, 3.82, 39.73], [-3.71, -0.84, 37.56], [-5.84, 0.73, 37.56], [-5.93, 2.25, 35.4], [-3.84, 3.82, 35.4], [-3.67, -0.87, 33.21], [-5.83, 0.68, 33.27], [-5.97, 2.05, 31.04], [-3.83, 3.57, 31.2], [-3.44, -0.71, 28.94], [-5.81, 0.65, 28.79], [-12.16, -0.38, 50.0], [-10.06, 0.93, 50.8], [-5.71, -3.97, 48.46], [-7.85, -2.38, 48.33], [-7.93, -0.83, 46.19], [-10.07, 0.75, 46.23], [-5.71, -3.93, 44.05], [-3.62, -2.37, 44.05], [-7.93, -0.84, 41.89], [-10.07, 0.73, 41.89], [-5.71, -3.93, 39.73], [-3.62, -2.37, 39.73], [-7.93, -0.84, 37.56], [-10.07, 0.73, 37.56], [-5.71, -3.93, 35.4], [-3.62, -2.37, 35.4], [-7.97, -0.81, 33.24], [-10.1, 0.79, 33.22], [-5.72, -3.7, 31.17], [-3.5, -2.37, 31.03], [-8.28, -0.69, 28.79], [-10.28, 0.97, 29.06]], "largest_force_eV_per_A": 0.062}, "run_times": ["structure search with the learned potential PET-MAD and D3 (210 atoms): 460 s on 16 vCPUs (Intel Xeon).", "r²SCAN+rVV10 potentials and edges of a bulk crystal in our DFT code, 2 runs (2 to 12 atoms): 4 to 6 s each on 16 vCPUs (AMD EPYC).", "HSE06 band edges of a bulk crystal in our DFT code, 2 runs (2 to 12 atoms): 8 to 10 s each on 16 vCPUs (AMD EPYC).", "r²SCAN+rVV10 relaxation of a slab in our DFT code, 3 runs (66 to 210 atoms): 64 to 853 s each on 16 vCPUs (AMD EPYC).", "r²SCAN+rVV10 single point of a slab in our DFT code, 3 runs (66 to 210 atoms): 43 to 314 s each on 16 vCPUs (AMD EPYC, Intel Xeon)."]}